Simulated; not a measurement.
{"material": "F-43m BeSe(110) on F-43m CdTe(110)", "family": "junctions of semiconductors and insulators", "design": {"substrate": "CdTe", "film": "BeSe", "fit": 1}, "method": "One abrupt interface between two stoichiometric slabs in vacuum, at 0 K, with the film strained to the substrate. Indices are on the axes of each space group's standard setting. Each crystal was relaxed beforehand in r²SCAN+rVV10 in VASP. The learned potential PET-MAD ranked its faces and endings, and with D3 chose the arrangement, and but for magnetic metals and some other magnets set the film's thinning and inner displacements and each slab's far face, which DFT holds as they are. r²SCAN+rVV10 in our DFT code (PAW, 480 eV, dipole correction) relaxed up to 6 Å on each side of the interface, and the same atoms of each slab alone, for up to three pairs of endings. The values are those of the pair with the highest work of separation less the cost of its two cuts, which is the potential's less what the bare slabs gain in DFT. Band edges are those of the unstrained bulk crystals in HSE06, plus any spin–orbit shift from r²SCAN in VASP, lined up by the atoms' potentials in each slab's middle, and followed to the interface along any field there.", "check_against_measurements": {"summary": "The valence offsets were compared with published measurements on 103 pairs, whatever face was measured, and the conduction offsets on 40, many of them derived from measured gaps. They were 0.91 and 0.93 eV off (root mean square). Half of the valence offsets were within 0.38 eV, but 19 missed by over 1 eV, and the worst by 3.9 eV. Sorted afterwards, those with a face that is said to be made neutral by a partly filled plane, or with a warning of a field, did no better than predicting no change, and those with a gap of over 6 eV were about 1.2 eV off. The work and the dipole are unchecked. About a fifth of the library was added after this comparison: most of its magnets, ordered alloys and semimetals, every crystal of over 24 atoms, and those with Pr, Nd or a noble gas.", "properties": {"valence offset": {"bar": "missed, with a mean error in a change of 0.92 eV, against a bar of 0.35 and 1.76 for predicting no change", "least_change_taken_as_resolved": "0.95 eV"}, "conduction offset": {"bar": "missed, with a mean error in a change of 0.70 eV, against a bar of 0.35 and 1.42 for predicting no change", "least_change_taken_as_resolved": "0.95 eV"}}}, "known_limit": "Our DFT code often warns that a k-mesh, which is shifted off Γ, lacks the crystal's symmetry. For 107 bulk crystals with that warning, the HSE06 gaps were within 0.1 eV of VASP's. Its effect on the slabs is untested.", "warnings": ["Nothing tests how far the two crystals would react in time, or whether this interface could be grown. Other faces, endings or oxygen contents can give very different values."], "substrate": {"formula": "CdTe", "space_group": "F-43m", "lattice_lengths_A": [6.527, 6.527, 6.527], "face": "(110)", "cells_in_the_ending": 1, "outer_planes_before_relaxing": "CdTe, CdTe at 2.3 Å", "on_the_relaxed_bare_face": "each element's outermost atom lies at a depth of 0.0 Å for Te and 0.8 Å for Cd", "hse06_gap_eV": 1.29, "r2scan_rvv10_gap_without_spin_orbit_coupling_eV": 1.17, "spin_orbit_coupling_included": true, "bare_ionisation_energy_eV": 5.46, "bare_electron_affinity_eV": 4.17}, "film": {"formula": "BeSe", "space_group": "F-43m", "lattice_lengths_A": [5.156, 5.156, 5.156], "face": "(110)", "cells_in_the_ending": 1, "outer_planes_before_relaxing": "BeSe, BeSe at 1.8 Å", "on_the_relaxed_bare_face": "each element's outermost atom lies at a depth of 0.0 Å for Se and 0.5 Å for Be", "note": "The lattice lengths are the unstrained crystal's, and the bare levels the strained film's.", "hse06_gap_eV": 3.34, "r2scan_rvv10_gap_without_spin_orbit_coupling_eV": 3.06, "spin_orbit_coupling_included": true, "bare_ionisation_energy_eV": 6.54, "bare_electron_affinity_eV": 3.2}, "fit": "3 cells of BeSe(110) on 2 of CdTe(110), with [1-1-2] along [001], in 60.2 Å² and 100 atoms; the film is strained by +3.4% and +3.4% in the plane and −1.2% along its normal", "values": {"valence_offset_eV": -0.78, "conduction_offset_eV": 1.27, "work_of_separation_J_per_m2": 0.2, "shortest_distance_across_A": 2.56, "interface_dipole_eV": 0.31, "alignment": "straddling (type I), with the lower conduction edge in CdTe and the higher valence edge in CdTe"}, "standard_errors": {}, "definitions": {"valence_offset_eV": "The film's valence edge less the substrate's.", "conduction_offset_eV": "The film's conduction edge less the substrate's.", "work_of_separation_J_per_m2": "The energy to part the interface into two relaxed slabs, with the film still strained.", "shortest_distance_across_A": "The shortest distance between an atom of the substrate and one of the film.", "interface_dipole_eV": "How far joining raises the film's levels against the substrate's, from where a common vacuum level puts them."}, "search": ["the learned potential PET-MAD, with D3's dispersion, relaxed 32 placings, and has a work of separation of 0.22 J/m² for this one", "CdTe ends, before relaxing and in one cell of its face, in CdTe, CdTe at 2.3 Å", "BeSe ends, before relaxing and in one cell of its face, in BeSe, BeSe at 1.8 Å"], "other_endings": [], "bonding": "shortest distance across 2.56 Å (Be–Te, the film's atom first); contacts within 1.17 times their covalent radii and 0.7 Å of both atoms' shortest: Be–Te 1.7 per nm² at 2.56 Å, Se–Cd 1.7 per nm² at 2.93 Å", "structure": {"cell_A": [[0.0, 6.527, 0.0], [-9.23, 0.0, 0.0], [0.0, 0.0, 53.76]], "symbols": "Cd Te Cd Te Cd Te Cd Te Cd Te Cd Te Cd Te Cd Te Cd Te Cd Te Cd Te Cd Te Cd Te Cd Te Cd Te Cd Te Cd Te Cd Te Cd Te Cd Te Be Se Be Se Be Se Be Se Be Se Be Se Be Se Be Se Be Se Be Se Be Se Be Se Be Se Be Se Be Se Be Se Be Se Be Se Be Se Be Se Be Se Be Se Be Se Be Se Be Se Be Se Be Se Be Se Be Se Be Se", "substrate_atoms": 40, "positions_from_the_learned_potential_A": [[-2.31, 3.73, 7.81], [-4.62, 5.04, 7.0], [-4.62, 6.46, 9.42], [-2.31, 1.58, 9.55], [-2.31, 3.26, 11.81], [-4.62, 4.9, 11.81], [-4.62, 6.53, 14.12], [-2.31, 1.63, 14.12], [-2.31, 3.26, 16.43], [-4.62, 4.9, 16.43], [-4.62, 0.0, 18.74], [-2.31, 1.63, 18.74], [-2.31, 3.26, 21.04], [-4.62, 4.9, 21.04], [-4.62, 0.0, 23.35], [-2.31, 1.63, 23.35], [-2.26, 3.11, 25.87], [-4.59, 4.82, 25.6], [-4.82, 0.47, 27.3], [-2.28, 1.33, 28.12], [-6.93, 3.73, 7.81], [-0.0, 5.04, 7.0], [-0.0, 6.46, 9.42], [-6.93, 1.58, 9.55], [-6.92, 3.26, 11.81], [0.0, 4.9, 11.81], [-9.23, 6.53, 14.12], [-6.92, 1.63, 14.12], [-6.92, 3.26, 16.43], [-9.23, 4.9, 16.43], [0.0, 0.0, 18.74], [-6.92, 1.63, 18.74], [-6.92, 3.26, 21.04], [0.0, 4.9, 21.04], [0.0, 0.0, 23.35], [-6.92, 1.63, 23.35], [-7.04, 3.41, 25.48], [-0.11, 4.95, 25.7], [-8.96, 0.17, 27.88], [-6.98, 2.07, 27.87], [-2.76, 5.37, 46.24], [-1.8, 0.74, 46.76], [-2.54, 1.79, 44.94], [-1.76, 3.95, 44.91], [-2.55, 5.06, 43.09], [-1.77, 0.7, 43.1], [-2.54, 1.8, 41.31], [-1.77, 3.96, 41.31], [-2.54, 5.06, 39.51], [-1.77, 0.69, 39.51], [-2.54, 1.8, 37.71], [-1.77, 3.96, 37.71], [-2.54, 5.06, 35.9], [-1.77, 0.69, 35.9], [-2.53, 1.81, 34.09], [-1.77, 3.97, 34.11], [-2.5, 5.1, 32.28], [-1.77, 0.74, 32.24], [-2.63, 2.02, 30.55], [-1.78, 4.09, 30.45], [-5.84, 3.19, 46.24], [-4.87, 5.09, 46.76], [-5.62, 6.14, 44.94], [-4.84, 1.78, 44.91], [-5.62, 2.89, 43.09], [-4.85, 5.05, 43.1], [-5.62, 6.15, 41.31], [-4.84, 1.78, 41.31], [-5.62, 2.88, 39.51], [-4.84, 5.05, 39.51], [-5.62, 6.15, 37.71], [-4.84, 1.78, 37.71], [-5.62, 2.88, 35.9], [-4.84, 5.05, 35.9], [-5.62, 6.15, 34.13], [-4.84, 1.78, 34.15], [-5.62, 2.87, 32.35], [-4.82, 5.02, 32.33], [-5.79, 6.44, 31.03], [-4.87, 1.81, 30.61], [-8.92, 1.02, 46.24], [-7.95, 2.91, 46.76], [-8.7, 3.97, 44.94], [-7.92, 6.13, 44.91], [-8.7, 0.71, 43.09], [-7.93, 2.88, 43.1], [-8.7, 3.97, 41.31], [-7.92, 6.13, 41.31], [-8.7, 0.71, 39.51], [-7.92, 2.87, 39.51], [-8.7, 3.97, 37.71], [-7.92, 6.13, 37.71], [-8.7, 0.71, 35.9], [-7.92, 2.87, 35.9], [-8.72, 3.96, 34.13], [-7.93, 6.12, 34.1], [-8.75, 0.69, 32.29], [-7.92, 2.82, 32.33], [-8.94, 4.17, 30.99], [-7.93, 6.06, 30.5]], "relaxed_positions_A": [[-2.31, 3.73, 7.81], [-4.62, 5.04, 7.0], [-4.62, 6.46, 9.42], [-2.31, 1.58, 9.55], [-2.31, 3.26, 11.81], [-4.62, 4.9, 11.81], [-4.62, 6.53, 14.12], [-2.31, 1.63, 14.12], [-2.31, 3.26, 16.43], [-4.62, 4.9, 16.43], [-4.62, 0.0, 18.74], [-2.31, 1.63, 18.74], [-2.31, 3.26, 21.04], [-4.62, 4.9, 21.04], [-4.62, 0.0, 23.35], [-2.31, 1.63, 23.35], [-2.27, 3.1, 25.86], [-4.58, 4.83, 25.61], [-4.84, 0.47, 27.33], [-2.29, 1.32, 28.11], [-6.93, 3.73, 7.81], [-0.0, 5.04, 7.0], [-0.0, 6.46, 9.42], [-6.93, 1.58, 9.55], [-6.92, 3.26, 11.81], [0.0, 4.9, 11.81], [-9.23, 6.53, 14.12], [-6.92, 1.63, 14.12], [-6.92, 3.26, 16.43], [-9.23, 4.9, 16.43], [0.0, 0.0, 18.74], [-6.92, 1.63, 18.74], [-6.92, 3.26, 21.04], [0.0, 4.9, 21.04], [0.0, 0.0, 23.35], [-6.92, 1.63, 23.35], [-7.02, 3.41, 25.47], [-0.11, 4.93, 25.68], [-8.97, 0.16, 27.84], [-7.0, 2.07, 27.87], [-2.76, 5.37, 46.25], [-1.79, 0.74, 46.78], [-2.54, 1.8, 44.96], [-1.76, 3.95, 44.92], [-2.55, 5.06, 43.11], [-1.77, 0.7, 43.12], [-2.54, 1.8, 41.33], [-1.76, 3.96, 41.33], [-2.54, 5.06, 39.53], [-1.76, 0.7, 39.52], [-2.54, 1.8, 37.72], [-1.76, 3.96, 37.72], [-2.54, 5.06, 35.92], [-1.76, 0.7, 35.92], [-2.53, 1.81, 34.1], [-1.77, 3.98, 34.12], [-2.5, 5.1, 32.28], [-1.76, 0.74, 32.26], [-2.62, 2.01, 30.56], [-1.77, 4.08, 30.46], [-5.84, 3.19, 46.25], [-4.87, 5.09, 46.78], [-5.62, 6.15, 44.96], [-4.84, 1.78, 44.92], [-5.62, 2.89, 43.11], [-4.85, 5.06, 43.12], [-5.62, 6.15, 41.33], [-4.84, 1.78, 41.33], [-5.62, 2.89, 39.53], [-4.84, 5.05, 39.52], [-5.62, 6.15, 37.72], [-4.84, 1.78, 37.72], [-5.62, 2.89, 35.92], [-4.84, 5.05, 35.92], [-5.62, 6.15, 34.15], [-4.84, 1.78, 34.16], [-5.62, 2.87, 32.36], [-4.82, 5.02, 32.34], [-5.79, 6.43, 31.03], [-4.85, 1.8, 30.62], [-8.91, 1.02, 46.25], [-7.95, 2.91, 46.78], [-8.7, 3.97, 44.96], [-7.91, 6.13, 44.92], [-8.7, 0.71, 43.11], [-7.92, 2.88, 43.12], [-8.7, 3.97, 41.33], [-7.92, 6.14, 41.33], [-8.7, 0.71, 39.53], [-7.92, 2.87, 39.52], [-8.7, 3.97, 37.72], [-7.92, 6.14, 37.72], [-8.7, 0.71, 35.92], [-7.92, 2.87, 35.92], [-8.71, 3.97, 34.14], [-7.92, 6.13, 34.11], [-8.75, 0.7, 32.3], [-7.92, 2.82, 32.34], [-8.92, 4.17, 30.98], [-7.93, 6.06, 30.5]], "largest_force_eV_per_A": 0.016}, "run_times": ["structure search with the learned potential PET-MAD and D3 (100 atoms): 171 s on 16 vCPUs (AMD EPYC).", "r²SCAN+rVV10 potentials and edges of a bulk crystal in our DFT code, 2 runs (2 atoms): 4 to 5 s each on 16 vCPUs (AMD EPYC, Intel Xeon).", "HSE06 band edges of a bulk crystal in our DFT code, 2 runs (2 atoms): 9 s each on 16 vCPUs (AMD EPYC).", "r²SCAN+rVV10 relaxation of a slab in our DFT code, 3 runs (40 to 100 atoms): 30 to 201 s each on 16 vCPUs (AMD EPYC).", "r²SCAN+rVV10 single point of a slab in our DFT code, 3 runs (40 to 100 atoms): 30 to 118 s each on 16 vCPUs (AMD EPYC)."]}